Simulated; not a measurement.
{"formula": "Li2Pd(SO4)2", "space_group": "P-1", "property": "effective masses", "method": {"name": "r²SCAN without spin–orbit coupling or phonons, as the bare bands' conductivity masses, averaged over each edge's carriers at 300 K", "program": "The DFT code and BoltzTraP2 26.3.1"}, "notes": ["A carrier's mass is the harmonic mean over directions.", "The distance to the next band is the least at one k-point, among the states within 0.1 eV of the edge.", "Values are capped at 50 mₑ. A heavier mass is only rough, and the interpolation's noise can make it far too light.", "Coordinates of k are in the reciprocal axes of the conventional cell.", "The remaining notes are on the crystal's structure and ground state.", "In our tests on compounds of Rh, Ir, Pd, Pt or Au with oxygen or a halogen, the gap in r²SCAN was typically 30 to 50% narrower than HSE06's, which may itself be too wide."], "caution": "Some of these results are doubtful; see the notes after them.", "values": {"electron_mass_mₑ": 20, "electron_masses_by_direction_mₑ": {"at 11° from a": 9.0, "at 16° from the normal to the ac plane": 31, "at 5° from the normal to the ab plane": "over 50"}, "electron_density_of_states_mass_mₑ": 20, "effective_density_of_conduction_states_at_300_K_per_cm3": 2.3e+21, "conduction_bottom_at": "near k = (0.33, 0.52, −0.23)", "distance_to_the_next_conduction_band_eV": 3.74, "hole_mass_mₑ": 12, "hole_masses_by_direction_mₑ": {"at 5° from [110]": 5.7, "at 13° from [1−10]": 20, "normal to the ab plane": "over 50"}, "hole_density_of_states_mass_mₑ": 14, "effective_density_of_valence_states_at_300_K_per_cm3": 1.4e+21, "valence_top_at": "zone-boundary point k = (0.5, 0.5, 0.5)", "distance_to_the_next_valence_band_eV": 0.26}, "structure": {"cell": {"a": 4.809, "b": 5.431, "c": 6.441, "alpha": 72.64, "beta": 87.32, "gamma": 67.18}, "sites": [["Li", "2i", 0.2987, 0.2438, 0.3125], ["Pd", "1a", 0, 0, 0], ["S", "2i", 0.3558, 0.3509, 0.7676], ["O", "2i", 0.1487, 0.6359, 0.6594], ["O", "2i", 0.2416, 0.236, 0.9833], ["O", "2i", 0.3485, 0.6391, 0.1723], ["O", "2i", 0.4077, 0.1621, 0.6358]], "relaxed_in": "r²SCAN", "starting_structure": "a guess, made by putting other elements into another crystal's structure, and relaxing or resizing it with learned potentials"}, "ground_state": {"method": "r²SCAN", "program": "dft", "energy_above_hull_meV_per_atom": 0, "magnetic_order": "none"}, "notes_on_the_results": {"notes": ["Electrons, whose edge lies at a point near k = (0.33, 0.52, −0.23): 9.02 mₑ at 11° from a, 31.3 at 16° from the normal to the ac plane and 170 at 5° from the normal to the ab plane, with a harmonic mean of 20.2. Their density-of-states mass, with all bands and valleys, is 20.2 mₑ. At the edge's own wavevector, the next band lies 5.30 eV higher. Among the states within 0.1 eV of the edge, that vertical distance falls to about 3.74 eV.", "Holes, whose edge lies at the zone-boundary point k = (0.5, 0.5, 0.5): 5.66 mₑ at 5° from [110], 19.5 at 13° from [1−10] and 60 normal to the ab plane, with a harmonic mean of 12.3. Their density-of-states mass, with all bands and valleys, is 14.3 mₑ. At the edge's own wavevector, the next band lies 0.52 eV lower. Among the states within 0.1 eV of the edge, that vertical distance falls to about 0.26 eV.", "The gap of these bands, 1.95 eV, is well under HSE06's with spin–orbit coupling, 3.64, so their edges may be other states than the real ones, or have other shapes."], "on_the_method": {"known_error": "We have no test on bands as narrow as its electrons' and holes', whose masses depend strongly on the functional, and whose real carriers often hop as small polarons."}}, "run_times": {"this_property": ["r²SCAN single point with band energies, 4 runs (13 atoms, 75 k-points): from 4 s to 12 s (both of those: bands at 320 k-points) on 16 vCPUs, summing to 37 s.", "r²SCAN single point with band energies (13 atoms, 75 k-points, bands at 1 k-point): 6 s on 4 vCPUs (Intel Xeon).", "BoltzTraP2, band interpolation and Boltzmann transport (13 atoms, 3 bands, 461 irreducible k-points): 4 s on 4 vCPUs (Intel Xeon).", "Together these used 11 vCPU-minutes."]}}